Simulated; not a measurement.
{"formula": "Sc12Co5Te", "space_group": "Immm", "property": "magnetic ordering temperature, exchange couplings and magnons", "method": {"name": "r²SCAN linear response, with a classical Monte Carlo", "program": "The DFT code and UppASD 6.0.2"}, "notes": ["The spins are turned slightly, with all the electrons free to relax, and the energy is mapped on E = −Σ J e·e over pairs of unit vectors, so a positive J favours parallel spins.", "The Curie–Weiss temperature is much rougher than an ordering temperature, and can have the wrong sign where couplings compete.", "A coupling's neighbours are the number of such pairs that an atom of its first site has, on average.", "An element's sites are numbered as they come in the structure.", "The values leave out spin–orbit coupling.", "The remaining notes are on the crystal's structure and ground state.", "r²SCAN can give a metal moments that are too large, or that the real one lacks, and can choose the wrong order."], "structure": {"cell": {"a": 8.864, "b": 8.704, "c": 9.119}, "sites": [["Sc", "8l", 0, 0.3114, 0.3198], ["Sc", "8m", 0.1999, 0, 0.2217], ["Sc", "8n", 0.1782, 0.2735, 0], ["Co", "2a", 0, 0, 0], ["Co", "4e", 0.3471, 0, 0], ["Co", "4j", 0.5, 0, 0.3818], ["Te", "2c", 0.5, 0.5, 0]], "relaxed_in": "r²SCAN", "starting_structure": "a guess, made by putting other elements into another crystal's structure, and relaxing or resizing it with learned potentials"}, "values": {"curie_temperature_K": 95, "mean_field_temperature_K": 134, "curie_weiss_temperature_K": 99, "model_keeps_the_order": true, "magnon_bandwidth_meV": 159, "spin_wave_stiffness_meV_Å2": 724, "exchange_stiffness_pJ_per_m": 0.63, "mean_spins_by_hirshfeld_partitioning_μB": {"Co1": 1.3, "Co3": 0.31}, "chief_couplings": [{"pair": "Co3–Co3", "distance_Å": 2.16, "neighbours": 1, "spins": "parallel", "J_meV": 9.3}, {"pair": "Co1–Co3", "distance_Å": 4.48, "neighbours": 4, "spins": "opposed", "J_meV": -3.0}, {"pair": "Co1–Co3", "distance_Å": 5.64, "neighbours": 4, "spins": "opposed", "J_meV": -1.0}, {"pair": "Co1–Co3", "distance_Å": 7.17, "neighbours": 4, "spins": "opposed", "J_meV": 0.5}, {"pair": "Co1–Co1", "distance_Å": 7.71, "neighbours": 8, "spins": "parallel", "J_meV": 1.1}, {"pair": "Co1–Co1", "distance_Å": 8.7, "neighbours": 2, "spins": "parallel", "J_meV": 1.5}, {"pair": "Co1–Co1", "distance_Å": 8.86, "neighbours": 2, "spins": "parallel", "J_meV": 8.8}]}, "ground_state": {"method": "r²SCAN", "program": "dft", "energy_above_hull_meV_per_atom": 4, "magnetic_order": "ferrimagnetic"}, "notes_on_the_results": {"notes": ["In this calculation it is a metal. The moment on Co2 (0.22 μB) counts as induced, and not as a spin. Induced moments are by Hirshfeld's partitioning. The spins of Co1 and Co3 are given the atoms' own moments, by Hirshfeld's partitioning, since the DFT code's figure for the moment that turns with each is much smaller, or of the other sign. The magnons depend on that choice, and are rough.", "All of one atom's couplings add up to: Co1 +43.4, Co3 +13.8 meV. In such a sum each counts as positive where it favours this order. The model fades them out between 12 and 24 Å, and each sum is of the faded ones, though the chief couplings are given whole. In the model, parallel spins lie 7.3 meV per spin above this order, with the structure held.", "In the model this order is stable against every small turn, so no spiral, canting or other order lies lower.", "Pairs with the small moments of Co3 carry 67% of the couplings. Such moments change their size as they turn, which the model leaves out, so the temperatures are rough. In a ferrimagnet the Curie–Weiss temperature describes only the susceptibility far above the transition, and says little about the transition itself.", "The magnons are from linear spin-wave theory without anisotropy. Their stiffness is the geometric mean of three principal values that run from 230 to 2300 meV Å². The stiffness is for the crystal's own net moment, which is 1.11 times the sum of the model's spins. The higher magnons would be broadened by the electrons' spin flips.", "The response is on a k-mesh of 256 points, with a smearing of 0.1 eV.", "A metal's distant couplings converge slowly. In our test on 142 metals of up to 16 atoms, by the force theorem, a k-mesh 1.5 times as fine, with the couplings faded out by 36 Å, changed the mean-field temperature by a median 1%. It changed those stiffnesses and magnon speeds that we would give as values by a median 3%, and one in ten by over 14%, and it reversed the order's stability against small turns in 9 of the metals."]}, "run_times": {"this_property": ["r²SCAN single point (18 atoms, 45 k-points, spin-polarised, light settings): 53 s on 4 vCPUs (Intel Xeon).", "r²SCAN single point with exchange couplings (18 atoms, 256 k-points, spin-polarised): 20 min on 16 vCPUs (Intel Xeon).", "UppASD, classical Heisenberg Monte Carlo temperature scan with the model's ground state and spin waves (3 spins and 749 couplings per cell, supercells of some thousands of spins): 3.6 min on 2 vCPUs (AMD EPYC).", "Together these used 5.4 vCPU-hours."]}}